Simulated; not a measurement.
{"material": "Pm-3m ZrRh₃(100) on P4mm BaTiO₃(100)", "family": "metals on semiconductors and insulators", "design": {"substrate": "BaTiO3", "film": "ZrRh3", "fit": 1}, "method": "One abrupt interface between two stoichiometric slabs in vacuum, at 0 K, with the film strained to the substrate. Indices are on the axes of each space group's standard setting. Each crystal was relaxed beforehand in r²SCAN+rVV10 in VASP. The learned potential PET-MAD ranked its faces and endings, and with D3 chose the arrangement, and but for magnetic metals and some other magnets set the film's thinning and inner displacements and each slab's far face, which DFT holds as they are. r²SCAN+rVV10 in our DFT code (PAW, 480 eV, dipole correction) relaxed up to 6 Å on each side of the interface, and the same atoms of each slab alone, for up to three pairs of endings. The values are those of the pair with the highest work of separation less the cost of its two cuts, which is the potential's less what the bare slabs gain in DFT. Band edges are those of the unstrained bulk crystals in HSE06, plus any spin–orbit shift from r²SCAN in VASP, lined up by the atoms' potentials in each slab's middle, and followed to the interface along any field there.", "check_against_measurements": {"summary": "The barriers were compared with published measurements on 249 pairs, whatever face was measured and with a pair's two barriers related by its measured gap, and were 0.45 eV off for electrons and 0.53 for holes (root mean square), with the largest misses on wide gaps. Their differences between two substrates under one metal beat predicting none, though for electrons only narrowly without the gaps of over 5 eV, but those between two metals on one substrate didn't: they were 0.44 eV off against 0.38, though 70% of those measured at 0.2 eV or more had the right sign. The works were compared with those of 62 pairs, mostly from liquid drops on ceramics or glass and then raised by 28% (the median by which the solid metals' calculated surface energies exceed their liquids' measured surface tensions), and were 0.76 J/m² too high on average, most of all on nitrides, SiC and diamond, and their differences were worse than predicting none (1.04 against 0.54 J/m²). The dipole is unchecked. Where two metals' barriers were calculated to differ by 0.65 eV or more, the measured difference was typically a third of that, so a ranking of metals is the calculation's, and may not hold in real contacts. The 25 electron barriers that were calculated at 0.6 eV or less, with 1.5 eV or more for holes, were 0.5 eV too low on average. About a fifth of the library was added after this comparison: most of its magnets, ordered alloys and semimetals, every crystal of over 24 atoms, and those with Pr, Nd or a noble gas. Eleven electron barriers with those metals, seven of them Cr's, were then 0.77 eV off, or 0.43 without Cr on BN, which was 2.2 eV too low. Three more were stopped unfinished.", "properties": {"electron barrier": {"bar": "missed, with an error in a change of substrate of 0.63 eV, against a bar of 0.40 and 1.31 for predicting no change", "least_change_taken_as_resolved": "0.65 eV"}, "hole barrier": {"bar": "missed, with an error in a change of substrate of 0.80 eV, against a bar of 0.40 and 1.71 for predicting no change", "least_change_taken_as_resolved": "0.8 eV"}}, "failed": {"a barrier's change between two metals on one substrate": "an error of 0.44 eV, against a bar of 0.40 and 0.38 for predicting no change", "work of separation": "an error in a change of 1.04 J/m², against a bar of 0.45 and 0.54 for predicting no change"}}, "known_limit": "Against measurements of liquid metals on crystals with a gap, this method's works of separation did worse than predicting no change. They are those of ideal, clean faces, and can be many times the measured ones, above all on diamond, SiC and nitrides.", "warnings": ["Nothing tests how far the two crystals would react in time, or whether this interface could be grown. Other faces, endings or oxygen contents can give very different values."], "caution": "Some of these results are doubtful; see the notes after them.", "substrate": {"formula": "BaTiO3", "space_group": "P4mm", "lattice_lengths_A": [3.976, 3.976, 4.038], "face": "(100)", "cells_in_the_ending": 1, "outer_planes_before_relaxing": "TiO₂, BaO at 2.0 Å", "on_the_relaxed_bare_face": "each element's outermost atom lies at a depth of 0.0 Å for O, 0.1 Å for Ti and 1.9 Å for Ba", "hse06_gap_eV": 3.28, "r2scan_rvv10_gap_without_spin_orbit_coupling_eV": 2.21, "spin_orbit_coupling_included": true, "bare_ionisation_energy_eV": 7.45, "bare_electron_affinity_eV": 4.16}, "film": {"formula": "ZrRh3", "space_group": "Pm-3m", "lattice_lengths_A": [3.922, 3.922, 3.922], "face": "(100)", "cells_in_the_ending": 1, "outer_planes_before_relaxing": "ZrRh, Rh₂ at 2.0 Å", "on_the_relaxed_bare_face": "each element's outermost atom lies at a depth of 0.0 Å for Rh and 0.1 Å for Zr", "note": "The lattice lengths are the unstrained crystal's, and the bare levels the strained film's.", "bare_work_function_eV": 4.51}, "fit": "1 cell of ZrRh₃(100) on 1 of BaTiO₃(100), with [001] along [010], in 16.1 Å² and 37 atoms; the film is strained by +3.0% and +1.4% in the plane and −2.1% along its normal", "values": {"electron_barrier_eV": 0.22, "hole_barrier_eV": 3.06, "work_of_separation_J_per_m2": 3.06, "shortest_distance_across_A": 2.06, "interface_dipole_eV": 0.12}, "standard_errors": {"electron_barrier_eV": 0.2, "hole_barrier_eV": 0.2, "interface_dipole_eV": 0.2}, "definitions": {"electron_barrier_eV": "The substrate's conduction edge less the Fermi level.", "hole_barrier_eV": "The Fermi level less the substrate's valence edge.", "work_of_separation_J_per_m2": "The energy to part the interface into two relaxed slabs, with the film still strained.", "shortest_distance_across_A": "The shortest distance between an atom of the substrate and one of the film.", "interface_dipole_eV": "How far joining raises the film's levels against the substrate's, from where a common vacuum level puts them.", "standard_errors": "Rough allowances for tied endings, a field in a slab, charge in r²SCAN's bands or a semimetal's gap on the k-mesh. They aren't statistical, and leave out the method's own error."}, "search": ["the learned potential PET-MAD, with D3's dispersion, relaxed 32 placings of 4 pairs of endings, and has a work of separation of 3.11 J/m² for this one", "BaTiO₃ ends, before relaxing and in one cell of its face, in TiO₂, BaO at 2.0 Å", "ZrRh₃ ends, before relaxing and in one cell of its face, in ZrRh, Rh₂ at 2.0 Å"], "other_endings": ["in the same DFT with ZrRh₃ ending in Rh₂, ZrRh at 2.0 Å, which ranks 0.45 J/m² behind: electron barrier 0.49 eV, hole barrier 2.80 eV, dipole +0.15 eV and work of separation 2.62 J/m², with a bare work function of 4.80 eV for ZrRh₃ and Rh–O nearest across (its joined cell's furthest atom, of Ti, moved 0.10 Å)", "in the same DFT with BaTiO₃ ending in BaO, TiO₂ at 2.0 Å, which ranks 1.24 J/m² behind: electron barrier 0.12 eV, hole barrier 3.16 eV, dipole +3.83 eV and work of separation 1.80 J/m², with a bare ionisation energy of 3.83 eV for BaTiO₃ and Zr–O nearest across (its joined cell's furthest atom, of Rh, moved 0.20 Å; less sure, for charge in r²SCAN's own bands)"], "bonding": "shortest distance across 2.06 Å (Rh–O, the film's atom first); contacts within 1.17 times their covalent radii and 0.7 Å of both atoms' shortest: Rh–O 6.2 per nm² at 2.06 Å, Zr–O 6.2 per nm² at 2.15 Å", "structure": {"cell_A": [[3.976, 0.0, 0.0], [0.0, 4.038, 0.0], [0.0, 0.0, 43.2]], "symbols": "Ba O Ti O O Ba O Ti O O Ba O Ti O O Ba O Ti O O Ba O Ti O O Rh Rh Zr Rh Rh Rh Zr Rh Rh Rh Zr Rh", "substrate_atoms": 25, "positions_from_the_learned_potential_A": [[0.01, 0.02, 6.94], [1.98, 1.97, 6.9], [2.0, 2.07, 8.79], [1.99, 3.97, 8.8], [3.97, 1.98, 8.81], [0.0, 0.01, 10.85], [1.99, 1.97, 10.84], [1.99, 2.09, 12.81], [1.99, 3.95, 12.81], [0.0, 1.97, 12.81], [0.0, 0.01, 14.8], [1.99, 1.97, 14.8], [1.99, 2.09, 16.79], [1.99, 3.95, 16.79], [0.0, 1.97, 16.79], [0.0, 0.01, 18.77], [1.99, 1.97, 18.77], [1.93, 2.08, 20.71], [2.0, 3.95, 20.77], [0.04, 1.97, 20.77], [3.97, 4.02, 22.75], [2.0, 1.98, 22.75], [1.99, 1.99, 24.68], [2.0, 4.01, 24.83], [0.01, 1.99, 24.72], [0.01, 4.01, 36.3], [2.0, 2.0, 36.3], [2.0, 4.02, 34.51], [0.01, 2.0, 34.54], [0.01, 4.02, 32.6], [2.0, 2.0, 32.6], [2.0, 4.02, 30.71], [0.01, 2.0, 30.69], [0.01, 4.01, 28.78], [2.0, 1.99, 28.79], [2.0, 4.01, 26.96], [0.01, 2.0, 26.8]], "relaxed_positions_A": [[0.01, 0.02, 6.94], [1.98, 1.97, 6.9], [2.0, 2.07, 8.79], [1.99, 3.97, 8.8], [3.97, 1.98, 8.81], [0.0, 0.01, 10.85], [1.99, 1.97, 10.84], [1.99, 2.09, 12.81], [1.99, 3.95, 12.81], [0.0, 1.97, 12.81], [0.0, 0.01, 14.8], [1.99, 1.97, 14.8], [1.99, 2.09, 16.79], [1.99, 3.95, 16.79], [0.0, 1.97, 16.79], [0.0, 0.01, 18.77], [1.99, 1.97, 18.77], [1.96, 2.08, 20.75], [1.99, 3.95, 20.78], [0.02, 1.97, 20.77], [3.97, 4.03, 22.76], [1.99, 1.98, 22.75], [1.99, 2.0, 24.7], [1.99, 4.01, 24.85], [0.0, 2.0, 24.71], [0.01, 4.01, 36.28], [1.99, 2.0, 36.29], [1.99, 4.02, 34.5], [0.01, 2.0, 34.53], [0.0, 4.02, 32.58], [1.99, 2.0, 32.59], [1.99, 4.02, 30.67], [0.0, 2.0, 30.7], [0.0, 4.02, 28.76], [1.99, 2.0, 28.76], [1.99, 4.02, 27.0], [0.0, 2.0, 26.76]], "largest_force_eV_per_A": 0.047}, "notes_on_the_results": {"warnings": ["The Fermi level has reached r²SCAN's own conduction band, whose carriers hold it back, so the barriers are less sure. The edges are read just behind the relaxed atoms."]}, "run_times": ["structure search with the learned potential PET-MAD and D3 (37 atoms): 111 s on 16 vCPUs (Intel Xeon).", "r²SCAN+rVV10 potentials and edges of a bulk crystal in our DFT code (5 atoms): 7 s on 16 vCPUs (Intel Xeon).", "HSE06 band edges of a bulk crystal in our DFT code (5 atoms): 14 s on 16 vCPUs (Intel Xeon).", "r²SCAN+rVV10 relaxation of a slab in our DFT code, 7 runs (12 to 37 atoms): 19 to 95 s each on 16 vCPUs (AMD EPYC, Intel Xeon).", "r²SCAN+rVV10 single point of a slab in our DFT code, 7 runs (12 to 37 atoms): 10 to 65 s each on 16 vCPUs (Intel Xeon)."]}